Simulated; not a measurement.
{"film": "amorphous In–Hf–Zn oxide (In:Hf:Zn = 3:1:2)", "defect": "an oxygen vacancy", "series": "Oxygen vacancies in amorphous In–Hf–Zn oxide (In:Hf:Zn = 3:1:2), from site to site", "method": "Plane-wave PAW DFT in our DFT code, at the one k-point (¼, ¼, ¼) and at the film's own fixed lattice. r²SCAN found the structures, with the middle of a smooth cutoff at 330 eV in the searches and then at 540 eV. HSE06, DD-PBE0 and HISS are single points at those structures, at 510 eV. DD-PBE0 has 1/ε∞ = 0.251 of exact exchange, by the film's calculated ε∞, and HISS is a double range-separated hybrid. An even number of electrons was relaxed without spin, and then tested for a lower magnetic state in r²SCAN, but in the hybrids only at saddles with a narrow gap. \"HSE06, relaxed\" is no single point, but has each structure converged again in HSE06. At each charge DFT relaxed starting structures about the site, and for a full shell that stayed there a learned potential proposed more. The lowest form at the site was taken, which needn't be the lowest in the cell. Where hops were searched, it then settled, step by step, into any lower minimum that it reaches with its electrons kept, either over less than 0.2 eV or, if that minimum is no hop away, by a way no higher than its lowest hop. Values are for the settled form unless they say otherwise. A vacancy lies at that O site of the perfect film which is left over when all O are matched to those by the least movement, so it can move while trapped electrons stay on some of the same metals. An ionised one often settles at another site, and its main level then includes that move. Annealing, which wasn't done, would let an ionised one find lower sites and the glass close up further about it, and so raise its levels. Where no other start held two electrons, some moved metals or an O by 1 to 3 Å to make room for them, and how fast such a form arises is unknown. A hop moves an O or H by over 1.5 Å to another site, or changes what an H is bonded to. It keeps any trapped electrons at every minimum and saddle on its way, and in r²SCAN has a barrier back of at least 0.15 eV. Its barrier is r²SCAN's highest saddle over the start, with no zero-point energy or correction for images. Where it has several, those within 0.1 eV of that one were tested too, and some lower ones, as where its prefactor is large. Its rate adds the waiting time over any of them that lengthens the wait by a quarter or more in some method. An untested one may still be the slowest. A rate is along that one way, and counts no time in any minimum but the start. A hop's end may fall further. A single hop may be undone, so these aren't the activation energies of diffusion. Climbing-image nudged elastic bands (NEBs) ran towards the likeliest neighbouring minima. A saddle was sought at each hump, and any that converged was relaxed down both sides, until saddles, or NEBs with no hump, joined the two ends, or a few rounds had run. The lowest hops found are given, with each sort of end in turn. Rates are from harmonic transition-state theory with quantum modes and no thermal expansion, times Skodje and Truhlar's tunnelling factor for a parabolic barrier. A prefactor is one saddle's rate divided by exp(−barrier/kT), so it includes the zero-point energy, which the barrier leaves out. Every method's rate has r²SCAN's prefactor, in which any other mode within 15 cm⁻¹ of zero counts as 15. The modes are the whole cell's, at the lower cutoff. Structures and charges are r²SCAN's. A metal counts as bonded to O and to H within 2.65 and 2.45 Å for In, 2.75 and 2.45 Å for Hf and 2.5 and 2.25 Å for Zn. A bond to O is broken or made if it passes that by 0.15 Å on both sides. Coordinates are in Å from the O, the vacant site, the H or the middle of two H.", "film's_making": "The film is modelled by 6 cubic and periodic cells of 145 atoms, with no surface and no hydrogen of their own. They're fully oxidised (In at +3, Hf at +4, Zn at +2), so no cation dopes them, and they have no carriers. A learned potential cooled each from a melt, at 30 K/ps from 1,900 to 700 K, at no pressure. Its cations began mixed at random, and cells so small can't show whether they would separate. 1 more of this film's cells was dropped for beginning to crystallise. r²SCAN relaxed the cells to zero pressure, though a cube keeps a shear stress, mostly of 1 to 2 GPa, and aged them: it put a vacancy (neutral, and +2) or a proton at each O, or a hydride beside each metal atom, relaxed, undid that and relaxed again, and kept forms that were over 0.04 eV lower with no O–O or metal–metal bond. A wider search can still find lower ones. A sputtered or ALD film isn't made so, and its structure may differ.", "known_errors": "A random sample of defects was repeated, across some tens of amorphous oxides of In or Sn with various other cations. At the same structures, 55 r²SCAN barriers differed in VASP by 0.04 eV (root mean square; 5% of their mean). Against the RPA at the same structures, 227 barriers differed by 14% of their mean in r²SCAN, 8% in HSE06, 7% in DD-PBE0 and 18% in HISS (root mean squares). On average r²SCAN's were 7% lower, and HISS's 7% higher. The following tests are of the same methods in amorphous In–Ga–Zn oxides, and not in this film. At 34 sites r²SCAN's search was repeated with twice the effort and another seed. Of their 50 lowest barriers, 37 stayed within 0.05 eV. The rest moved by a median of 24%, and three several-fold, mostly as the defect began in another form. At the full cutoff and with opposite finite differences, 12 hops' r²SCAN prefactors moved by 0.08 of a decade (root mean square; 20%), but the harmonic approximation itself wasn't tested. Converged again in cells eight times as large, in r²SCAN at the lower cutoff, 61 barriers moved by 0.10 eV (root mean square; 12% of their mean), and most where the defect rearranges the film widely. Nine more had saddles whose filled level lay over r²SCAN's conduction edge or within 0.3 eV of it, and at least four of those ionised. Even with their electrons kept at the defect, the nine fell by 25% on average (17% in HSE06 at those structures), and two by over 75%. ", "lab_check": "Nothing that this method gives for defects in this film has been checked against measurements. Against six measured amorphous oxides with Sn or Mg, HSE06's gaps were on average 31% too narrow, and HISS's and DD-PBE0's 12 and 15% off (root mean squares). What follows is of the same method in oxides of In, Ga and Zn alone. We found no measured barrier or rate that is known to be this defect's, so these values are unchecked. Models of films' anneals and transistors' drift that were built on like calculations have missed their tests against measurements.", "cell": {"atoms": "In30 Hf10 Zn20 O85", "side_Å": 12.21, "film's_density_g/cm³": 7.16}, "site": "cell 5, site 77 (In2Zn), an O that was chosen at random, apart from its cell's others, but its defect then led to a lower form of the cell, in which it needn't be a typical one", "charges": [{"charge": "+2", "start": {"vacant_O_site_in_the_perfect_film": {"its_metals_(and_how_many_O_each_has)": "Zn at 1.94 Å (5 O), In at 2.10 Å (6 O), In at 2.13 Å (6 O)", "Bader_charge_e": -1.28, "electron's_potential_energy_over_the_mean_at_O_eV": 0.23}}, "search": "12 relaxations at neighbouring places, 21 NEBs and 24 saddles", "hops": [{"hop": "the vacancy moves", "saddles_on_the_way": 1, "at_the_highest": "a rearrangement on the way", "film's_change": {"furthest_move": "O by 2.01 Å", "move_over_0.5_Å": "11 O and 2 Zn", "bonds_broken": "4 In–O, 1 Hf–O and 4 Zn–O", "bonds_made": "5 In–O, 1 Hf–O and 2 Zn–O"}, "saddle": {"its_unstable_mode_moves_most": "O", "moving_O's_metals": "In at 2.06 Å (5 O), In at 2.07 Å (5 O), In at 2.15 Å (5 O)", "atoms_within_3.5_Å_of_the_moving_O_xyz": "O 0.00 0.00 0.00; In 0.64 -1.61 -1.11; In -0.49 0.48 1.96; In 0.87 1.47 -1.31; O 0.12 -0.04 -2.56; O 1.43 1.34 1.80; O -2.29 -0.81 1.77; O 0.73 -3.24 0.54; O 0.10 -1.11 3.19; Zn -2.51 2.04 -1.26; O 0.84 3.36 -0.43", "imaginary_wavenumber_cm⁻¹": 46}, "end": {"metals_about_the_emptied_site": "In3Zn"}, "end_over_the_start_eV": {"r²SCAN": -0.07, "HSE06": 0.21, "DD-PBE0": 0.21, "HISS": 0.57, "HSE06, relaxed": 0.21}, "barrier_eV": {"r²SCAN": 0.73, "HSE06": 0.9, "DD-PBE0": 0.9, "HISS": 1.09}, "barrier's_range_across_methods": {"eV": 0.35, "percent_of_their_mean": 39}, "zero-point_change_eV": -0.07, "rates": {"100 °C": {"prefactor_THz": 430.0, "log10_of_the_rate_per_second": {"r²SCAN": 4.8, "HSE06": 2.5, "DD-PBE0": 2.5, "HISS": 0.0}, "range_in_decades": 4.8}, "250 °C": {"prefactor_THz": 350.0, "log10_of_the_rate_per_second": {"r²SCAN": 7.5, "HSE06": 5.9, "DD-PBE0": 5.9, "HISS": 4.1}, "range_in_decades": 3.4}, "400 °C": {"prefactor_THz": 310.0, "log10_of_the_rate_per_second": {"r²SCAN": 9.0, "HSE06": 7.8, "DD-PBE0": 7.8, "HISS": 6.4}, "range_in_decades": 2.7}}, "notes": ["At the saddle, a run in relaxed HSE06 failed."]}, {"hop": "the vacancy moves", "saddles_on_the_way": 3, "at_the_highest": "a rearrangement on the way", "film's_change": {"furthest_move": "O by 1.83 Å", "move_over_0.5_Å": "16 O, 2 Zn and 2 In", "bonds_broken": "5 In–O and 5 Zn–O", "bonds_made": "8 In–O, 1 Hf–O and 2 Zn–O"}, "saddle": {"its_unstable_mode_moves_most": "O", "moving_O's_metals": "Zn at 1.93 Å (3 O), In at 2.10 Å (5 O), In at 2.45 Å (5 O)", "atoms_within_3.5_Å_of_the_moving_O_xyz": "O 0.00 0.00 0.00; Zn -0.32 -0.11 -1.90; In 1.38 1.31 0.89; In 1.16 -1.83 1.16; Zn -1.80 1.85 0.56; O 1.38 -0.24 2.40; O 1.15 -1.24 -2.51; O 1.46 2.65 -0.86; O -3.11 0.55 0.00; Zn -2.88 -1.39 -0.51; O -1.64 -2.38 -1.72; O -1.78 2.61 -1.34"}, "end": {"metals_about_the_emptied_site": "In2Zn2"}, "end_over_the_start_eV": {"r²SCAN": 0.62, "HSE06": 0.82, "DD-PBE0": 0.82, "HISS": 1.07, "HSE06, relaxed": 0.81}, "barrier_eV": {"r²SCAN": 0.79, "HSE06": 0.96, "DD-PBE0": 0.95, "HISS": 1.13, "HSE06, relaxed": 0.92}, "barrier's_range_across_methods": {"eV": 0.34, "percent_of_their_mean": 36}, "notes": ["It has no rates, as the start or the saddle has another imaginary mode, or the saddle none."]}, {"hop": "the vacancy moves", "saddles_on_the_way": 4, "film's_change": {"furthest_move": "O by 2.31 Å", "move_over_0.5_Å": "14 O, 3 Zn and 3 In", "bonds_broken": "4 In–O, 2 Hf–O and 4 Zn–O", "bonds_made": "8 In–O, 1 Hf–O and 3 Zn–O"}, "saddle": {"its_unstable_mode_moves_most": "O", "moving_O's_metals": "Zn at 1.86 Å (4 O), Zn at 1.96 Å (4 O), In at 2.45 Å (6 O), Hf at 2.73 Å (7 O)", "atoms_within_3.5_Å_of_the_moving_O_xyz": "O 0.00 0.00 0.00; Zn 1.56 0.78 0.64; Zn -0.76 -1.71 -0.59; In -0.33 -0.27 2.41; O -1.75 -1.49 1.23; Hf -0.82 0.90 -2.44; O -0.40 -1.08 -2.49; O -2.43 1.29 -1.11; O -1.59 1.46 2.07; In -2.94 0.28 0.72; O 3.00 -0.53 -0.01; O 1.65 0.69 2.63; O 1.35 0.85 -2.90; O 2.42 2.29 -0.19; Zn 2.85 0.75 -1.60; O -0.30 2.94 -1.75", "imaginary_wavenumber_cm⁻¹": 117}, "end": {"metals_about_the_emptied_site": "InHfZn2"}, "end_over_the_start_eV": {"r²SCAN": -0.3, "HSE06": -0.12, "DD-PBE0": -0.12, "HISS": 0.1, "HSE06, relaxed": -0.12}, "barrier_eV": {"r²SCAN": 0.79, "HSE06": 1.01, "DD-PBE0": 1.01, "HISS": 1.26, "HSE06, relaxed": 1.01}, "barrier's_range_across_methods": {"eV": 0.47, "percent_of_their_mean": 46}, "zero-point_change_eV": -0.07, "rates": {"100 °C": {"prefactor_THz": 210.0, "log10_of_the_rate_per_second": {"r²SCAN": 3.7, "HSE06": 0.8, "DD-PBE0": 0.7, "HISS": -2.7, "HSE06, relaxed": 0.7}, "range_in_decades": 6.3}, "250 °C": {"prefactor_THz": 160.0, "log10_of_the_rate_per_second": {"r²SCAN": 6.6, "HSE06": 4.5, "DD-PBE0": 4.5, "HISS": 2.1, "HSE06, relaxed": 4.5}, "range_in_decades": 4.5}, "400 °C": {"prefactor_THz": 150.0, "log10_of_the_rate_per_second": {"r²SCAN": 8.3, "HSE06": 6.6, "DD-PBE0": 6.6, "HISS": 4.7, "HSE06, relaxed": 6.6}, "range_in_decades": 3.5}}}]}, {"charge": "0", "start": {"vacant_O_site_in_the_perfect_film": {"its_metals_(and_how_many_O_each_has)": "Zn at 1.94 Å (5 O), In at 2.10 Å (6 O), In at 2.13 Å (6 O)", "Bader_charge_e": -1.28, "electron's_potential_energy_over_the_mean_at_O_eV": 0.23}, "trapped_electrons": {"of_the_highest_filled_level": "In with 5 O has 13% (and gains 0.50 e), Zn with 4 O has 12% (and gains 0.27 e), In with 5 O has 11% (and gains 0.34 e)", "closest_of_those_metals": "In–Zn at 2.89 Å, against 3.24 in the perfect film"}}, "search": "13 relaxations at neighbouring places, 13 NEBs and 13 saddles", "ionising": "It can give electrons to the conduction band. In r²SCAN the lowest such way found has its top 0.37 eV over the start. That is only an upper bound, and has no rate, since the band lies well over its true edge at this k-point. That way is lower than any hop that was found at this charge, so in r²SCAN it would probably ionise first.", "hops": [{"hop": "the vacancy moves", "saddles_on_the_way": 2, "film's_change": {"furthest_move": "O by 3.84 Å", "move_over_0.5_Å": "3 O and 1 Zn", "bonds_broken": "2 In–O and 3 Zn–O", "bonds_made": "2 In–O and 2 Zn–O"}, "saddle": {"its_unstable_mode_moves_most": "O", "moving_O's_metals": "Zn at 1.89 Å (5 O), In at 2.01 Å (5 O), Zn at 2.13 Å (4 O), Zn at 2.38 Å (5 O)", "atoms_within_3.5_Å_of_the_moving_O_xyz": "O 0.00 0.00 0.00; Zn -1.82 -0.31 0.42; In 1.54 -1.10 0.68; Zn -0.03 0.49 -2.07; Zn 0.01 1.82 1.54; O -1.96 0.45 -1.61; O 1.96 1.02 1.33; O -1.80 1.79 0.82; Zn 1.65 2.17 -0.37; O 0.64 -2.72 -0.44; O -0.04 2.40 -1.55; Zn 0.03 -2.36 -2.21; O -2.98 -1.75 -0.26", "imaginary_wavenumber_cm⁻¹": 136}, "end": {"trapped_electrons": {"of_the_highest_filled_level": "In with 4 O has 19% (and gains 0.68 e), Zn with 3 O has 15% (and gains 0.40 e)", "closest_of_those_metals": "In–Zn at 3.07 Å, against 3.62 in the perfect film"}, "metals_about_the_emptied_site": "In2Zn2"}, "end_over_the_start_eV": {"r²SCAN": 0.31, "HSE06": 0.3, "DD-PBE0": 0.28, "HISS": 0.22, "HSE06, relaxed": 0.3}, "barrier_eV": {"r²SCAN": 2.81, "HSE06": 2.76, "DD-PBE0": 2.76, "HISS": 2.76, "HSE06, relaxed": 2.75}, "barrier's_range_across_methods": {"eV": 0.06, "percent_of_their_mean": 2}, "zero-point_change_eV": 0.01, "rates": {"100 °C": {"prefactor_THz": 190.0, "log10_of_the_rate_per_second": {"r²SCAN": -23.6, "HSE06": -23.0, "DD-PBE0": -23.0, "HISS": -23.0, "HSE06, relaxed": -22.8}, "range_in_decades": 0.8}, "250 °C": {"prefactor_THz": 230.0, "log10_of_the_rate_per_second": {"r²SCAN": -12.7, "HSE06": -12.2, "DD-PBE0": -12.2, "HISS": -12.2, "HSE06, relaxed": -12.1}, "range_in_decades": 0.6}, "400 °C": {"prefactor_THz": 250.0, "log10_of_the_rate_per_second": {"r²SCAN": -6.6, "HSE06": -6.3, "DD-PBE0": -6.2, "HISS": -6.2, "HSE06, relaxed": -6.2}, "range_in_decades": 0.5}}}], "notes": ["The search went on past any minimum in which its electrons stayed on the same two metals, or in the same lone pair of a Sn, Sb or Ge, and counted that as its own site."]}], "note_on_the_runs": "A run of rough relaxations has up to four, with the time of all and the steps of the longest.", "run_times": ["rough r²SCAN relaxations of a search, in our DFT code, 7 runs (144 atoms): 90 to 570 s each on 4 vCPUs (AMD EPYC, Intel Xeon).", "rough r²SCAN bands, with their saddles and descents, in our DFT code, 34 runs (144 atoms): 325 to 3,613 s each on 4 vCPUs (AMD EPYC, Intel Xeon).", "r²SCAN saddle search and single point, in our DFT code, 5 runs (144 atoms): 261 to 460 s each on 8 vCPUs (AMD EPYC, Intel Xeon).", "single points in HSE06, DD-PBE0, HISS, with the search for lower states, in our DFT code, 8 runs (144 atoms): 42 to 73 s each on one H100.", "r²SCAN relaxation and single point, in our DFT code, 4 runs (144 atoms): 188 to 402 s each on 8 vCPUs (AMD EPYC, Intel Xeon).", "HSE06 relaxation and single point, in our DFT code, 4 runs (144 atoms): 21 to 43 s each on one H100.", "the whole cell's rough r²SCAN force constants, by finite differences, in our DFT code, 6 runs (144 atoms): 137 to 180 s each on one H100.", "HSE06 saddle search and single point, in our DFT code, 3 runs (144 atoms): 27 to 45 s each on one H100."]}